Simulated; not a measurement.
{"property": "ideal tensile strength", "host": "GaN", "host_structure": "wurtzite", "load": "tension along [0 0 0 1]", "guest": "Ca on 1 of 8 Ga sites", "cell": "Ga7CaN8", "series": ["The ideal strength of wurtzite GaN in tension along [0 0 0 1], with a guest on 1 of 8 Ga sites", "The ideal strength of wurtzite GaN in tension along [0 0 0 1], by its share of Ca on Ga sites"], "definition": "The crystal is stretched along [0 0 0 1], which is z, with its atoms and the other five stresses relaxed. The x axis is along [1 1 -2 0]. The guests form an ordered, neutral superlattice, whether or not so much would dissolve. Its planes of guests can set the peak, so a random solution's strength may be quite different. The ideal strength is the first peak of the true stress against the engineering strain, along a path that keeps the cell's periodicity and the symmetry that the load leaves. It is an upper bound for a crystal with no defects, and real ones usually fail far below it.", "method": "r²SCAN, PBEsol and RPBE each relaxed the crystal and followed its own path, in VASP 6.6.1 (a patched build), in a cell of 16 atoms with 576 k-points and Gaussian smearing of 0.1 eV. All values are from plane waves to 600 eV and the PAW datasets Ga_h, Ca_sv_GW and N_GW_new. Stresses were corrected for the basis's Pulay stress. An optimiser of ours relaxed whatever the load's symmetry leaves free, until what was left should change the stress by about 1% or 0.02 GPa, though a point, even the peak, can be some 6% high where the crystal is about to give way. The highest point was then nudged, within that symmetry, and relaxed again more tightly. A fall of under 2% or 0.1 GPa isn't counted as a peak. The peak is the highest calculated point, so its strain can be off by half a step, and its stress can be about 2% low. HSE06 is a single point at r²SCAN's peak, on 16 k-points. Its stress is the slope of its energy along that path, with r²SCAN's change to the finer mesh added, so it only estimates its own peak. The runs had collinear spin, from a moment on the guest. With no load, the cell was also relaxed from a shake, which lowered it by 0.10 eV and was kept. It was then relaxed with each unlike bond of the guest pulled open by 1 Å, which found nothing over 0.01 eV lower. The pure host's path, on its own usual k-mesh, was tested near its highest stress, and further back if it was unstable there. The test took the phonons by finite displacements (Phonopy), at the 8 wavevectors of a supercell of 32 atoms with 81 k-points, and long waves in every direction from the elastic constants under that stress. It misses instabilities at other wavevectors, and any that has healed by that strain. Wavevectors are in the conventional cell's reciprocal vectors. Gaps are those on the k-mesh. There is no spin–orbit coupling, zero-point motion or temperature.", "known_errors": "Values of this sort haven't been checked against measurements. In a sample of cases, a finer k-mesh with less smearing moved most peaks by under 1%, but several metals' by up to 7%. Where a curve pauses, the mesh can also decide whether that pause counts as the first peak, and so change the value severalfold. Single points in a second code, our DFT code, on the same structures gave most peak stresses within 2%, and all over 1 GPa within 6%. Where PBEsol's peak was estimated in the same way as HSE06's, as a test, it missed that functional's own by 1% at the median, but by over 10% in a few cases. ", "doubts": ["Some of these results are doubtful; see the notes after them."], "peak_stress_GPa": {"r2SCAN": 25.0, "PBEsol": 24.4, "RPBE": 18.7, "HSE06": 25.2}, "agreement": "The methods span 6.5 GPa, or 28% of their mean size.", "strain_at_the_peak_percent": {"r2SCAN": 11.7, "PBEsol": 12.5, "RPBE": 10.5}, "how_the_path_ends": {"r2SCAN, PBEsol and RPBE": "The stress passes through a smooth peak."}, "earlier_instability": "Whether a distortion that the path forbids sets in earlier wasn't tested. In r²SCAN, in the pure host, no tested phonon or long wave is clearly unstable at a strain of 12.5%, where the stress is 99% of its highest.", "pure_host_peak_stress_on_the_same_k_points_GPa": {"r2SCAN": 34.6, "PBEsol": 33.5, "RPBE": 26.1}, "change_from_the_pure_host_percent": {"r2SCAN": -27.7, "PBEsol": -27.4, "RPBE": -28.4}, "agreement_on_the_change": "The methods agree on the sign. They span 1 percentage points, or 4% of their mean size.", "unstrained_crystal": {"space_group": "Cm (8)", "conventional_cell_to_which_the_indices_refer_as_a_mean_over_the_supercell": {"r2SCAN": {"a_ang": 3.259, "c_ang": 5.282, "alpha": 90.66, "beta": 89.34, "gamma": 120.32}, "PBEsol": {"a_ang": 3.255, "c_ang": 5.276, "alpha": 90.6, "beta": 89.4, "gamma": 120.32}, "RPBE": {"a_ang": 3.321, "c_ang": 5.381, "alpha": 90.53, "beta": 89.47, "gamma": 120.4}}, "volume_that_the_guest_adds_good_to_about_1_r2SCAN_ang3": 10.9, "guest_moment_r2SCAN_muB": 0.06, "structure_r2SCAN": {"cell_ang": [[0.0, 0.0, 5.282], [3.243, -5.653, 0.075], [3.243, 5.653, -0.075]], "atoms_ang": ["Ga 1.619 -0.940 2.696", "N 1.619 0.976 2.283", "N 1.619 -1.016 4.621", "Ga 3.314 3.793 -0.051", "Ga 3.299 1.898 2.599", "N 3.252 3.760 1.917", "N 3.550 1.993 4.518", "Ga 3.167 -1.860 0.024", "Ga 3.182 -3.755 2.674", "N 3.229 -1.892 1.992", "N 2.931 -3.660 4.593", "Ga 4.862 0.819 0.004", "Ga 4.862 -0.993 2.635", "N 4.862 0.870 1.946", "N 4.862 -1.035 4.627", "Ca 1.619 1.094 -0.054"]}}, "path_r2SCAN": {"columns": ["strain_percent", "stress_GPa", "energy_meV_per_atom", "volume_change_percent", "strain_along_x_percent", "strain_along_y_percent", "the_Ga–N_bond_that_stretches_most_ang", "gap_eV", "moment_muB_per_cell"], "rows": ["0.0 | 0.03 | 0.0 | 0.0 | 0.0 | 0.0 | 1.992 | 0.59 | 1.0", "1.0 | 2.79 | 1.0 | 0.5 | -0.2 | -0.2 | 2.005 | 0.58 | 1.0", "2.5 | 6.82 | 6.3 | 1.4 | -0.5 | -0.6 | 2.029 | 0.57 | 1.0", "5.0 | 13.3 | 25.0 | 2.8 | -1.0 | -1.1 | 2.077 | 0.54 | 1.0", "7.5 | 19.1 | 54.9 | 4.4 | -1.4 | -1.5 | 2.14 | 0.49 | 1.0", "10.0 | 23.5 | 94.1 | 6.2 | -1.7 | -1.7 | 2.247 | 0.43 | 1.0", "11.2 | 24.8 | 116.1 | 7.2 | -1.9 | -1.8 | 2.339 | 0.4 | 1.0", "11.7 | 25.0 | 124.2 | 7.5 | -1.9 | -1.9 | 2.388 | 0.39 | 1.0", "12.5 | 24.6 | 138.6 | 8.3 | -1.9 | -1.9 | 2.483 | 0.36 | 1.0", "15.0 | 19.3 | 160.4 | 11.2 | -1.7 | -1.7 | 3.964 | 0.29 | 1.0"]}, "path_PBEsol_strain_percent_and_stress_GPa": "0.0 0.03; 1.0 2.57; 2.5 6.38; 5.0 12.6; 7.5 18.3; 10.0 22.7; 12.0 24.2; 12.5 24.4; 12.8 24.3; 13.1 23.5; 13.8 17.4; 15.0 18.6", "path_RPBE_strain_percent_and_stress_GPa": "0.0 0.03; 1.0 2.37; 2.5 5.79; 5.0 11.2; 7.5 15.7; 8.8 17.4; 10.0 18.7; 10.5 18.7; 11.2 18.5; 12.5 13.5", "at_the_highest_stress_r2SCAN": {"space_group": "Cm (8)", "stresses_xx_yy_zz_yz_xz_xy_GPa_tension_positive": [0.05, 0.05, 25.0, 0.0, 0.0, 0.0], "bonds_in_the_cell_with_their_lengths_unstrained_and_here_ang": ["1 Ga–N: 1.99 to 2.39", "2 Ga–N: 1.97 to 2.23", "1 Ga–N: 1.94 to 2.13", "1 Ga–N: 1.93 to 2.04", "2 Ga–N: 1.94 to 2.04", "2 Ca–N: 2.24 to 2.31", "1 Ca–N: 2.20 to 2.25", "10 more sets", "2 Ga–N: 1.97 to 1.95", "2 Ga–N: 1.94 to 1.92", "1 Ga–N: 1.96 to 1.93"], "structure": {"cell_ang": [[0.0, 0.0, 5.9], [3.182, -5.546, 0.11], [3.182, 5.546, -0.11]], "atoms_ang": ["Ga 1.588 -0.934 3.077", "N 1.588 0.930 2.562", "N 1.588 -0.956 5.112", "Ga 3.251 3.723 -0.124", "Ga 3.227 1.860 2.955", "N 3.208 3.672 2.103", "N 3.434 1.930 4.987", "Ga 3.108 -1.823 -0.014", "Ga 3.132 -3.686 3.065", "N 3.151 -1.874 2.214", "N 2.925 -3.617 5.098", "Ga 4.770 0.834 -0.010", "Ga 4.770 -0.964 2.818", "N 4.770 0.889 2.120", "N 4.770 -1.000 5.206", "Ca 1.588 1.069 0.186"]}}, "gaps_there_on_HSE06's_mesh_eV": {"HSE06": 1.16, "r2SCAN": 0.39}, "notes_on_the_results": {"doubts": ["The guest's cell distorts with no load, and only one of that distortion's orientations to the load was followed."]}, "run_times": ["r²SCAN relaxation of the crystal, in VASP, 2 runs (4 atoms): 76 to 266 s each on 16 vCPUs (AMD EPYC).", "r²SCAN relaxations of the crystal with its guest, in VASP (16 atoms): 4,676 s on 32 vCPUs (AMD EPYC).", "r²SCAN relaxation of the crystal, in VASP, 2 runs (16 atoms): 2,684 to 10,747 s each on 32 vCPUs (AMD EPYC, Intel Xeon).", "r²SCAN relaxations along the path, in VASP, 11 runs (16 atoms): 1,458 to 13,172 s each on 32 vCPUs (AMD EPYC, Intel Xeon).", "r²SCAN relaxations along the path, in VASP, 2 runs (4 atoms): 985 to 1,068 s each on 16 vCPUs (AMD EPYC).", "r²SCAN phonons and stiffness of the unstrained crystal, in VASP (32 atoms): 2,977 s on 32 vCPUs (AMD EPYC).", "r²SCAN phonons and stiffness of the strained crystal, in VASP (32 atoms): 2,369 s on 32 vCPUs (Intel Xeon).", "HSE06 single point at the peak, in VASP (16 atoms): 1,512 s on 32 vCPUs (Intel Xeon).", "r²SCAN single point at the peak, in VASP (16 atoms): 236 s on 32 vCPUs (AMD EPYC).", "PBEsol relaxation of the crystal, in VASP (16 atoms): 1,488 s on 32 vCPUs (AMD EPYC).", "PBEsol relaxations along the path, in VASP, 7 runs (16 atoms): 1,399 to 7,154 s each on 32 vCPUs (AMD EPYC, Intel Xeon).", "PBEsol relaxation of the crystal, in VASP (4 atoms): 56 s on 16 vCPUs (Intel Xeon).", "PBEsol relaxations along the path, in VASP (4 atoms): 428 s on 16 vCPUs (AMD EPYC).", "RPBE relaxation of the crystal, in VASP (16 atoms): 1,702 s on 32 vCPUs (Intel Xeon).", "RPBE relaxations along the path, in VASP, 5 runs (16 atoms): 1,534 to 6,830 s each on 32 vCPUs (AMD EPYC, Intel Xeon).", "RPBE relaxation of the crystal, in VASP (4 atoms): 56 s on 16 vCPUs (AMD EPYC).", "RPBE relaxations along the path, in VASP (4 atoms): 393 s on 16 vCPUs (AMD EPYC)."]}